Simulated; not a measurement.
{"material": "amorphous Si₈₉Al₁₁ oxynitride with 30% N", "family": "silicate, aluminate and oxynitride glasses", "design": {"Al": 11, "Mg": 0, "Sr": 0, "La": 0, "Y": 0, "Sc": 0, "Ta": 0, "Ti": 0, "nitrogen": 30}, "nominal_atomic_percent": {"Si": 33.07, "Al": 4.09, "O": 43.99, "N": 18.85}, "method": "One small cell of this glass, which a learned potential quenched from the melt. r²SCAN in the DFT code relaxed the atoms without spin, in a cell whose volume the potential had set, and HSE06 was run on the result. A gap lies between a cell's highest filled and lowest empty levels at Γ, so tail and defect states count. The formation energy is from the elements' crystals and O₂ and N₂ molecules, with no correction. The quench is many orders of magnitude faster than any real melt's, and the glass has no hydrogen or pores, so a deposited film may be denser or lighter. This composition may crystallise, unmix or lose nitrogen when it is really melted.", "check_against_measurements": "None of these values has been checked against measurements.", "atoms_in_the_cell": {"Al": 3, "N": 15, "O": 34, "Si": 26}, "shows_crystalline_order": false, "formation_energy_ev_per_atom": -2.242, "r2scan_gap_ev": 3.752, "hse06_gap_ev": 4.681, "relaxation": {"converged": true, "steps": 7, "energy_change_ev": -0.101, "largest_force_left_ev_per_angstrom": 0.046}, "structure_from_the_learned_potential": {"cubic_cell_side_angstrom": 10.033, "positions_angstrom": {"Al": [[8.441, 3.919, 2.696], [1.487, 1.778, 6.74], [8.877, 2.684, 7.333]], "N": [[7.807, 3.219, 8.851], [2.159, 2.185, 2.226], [2.045, 5.552, 8.637], [3.113, 7.767, 7.006], [0.354, 0.349, 0.755], [8.325, 8.103, 3.887], [5.067, 2.729, 5.2], [6.668, 0.283, 4.666], [8.231, 9.017, 6.606], [1.912, 9.564, 2.944], [5.623, 9.402, 7.484], [0.442, 8.478, 8.18], [9.828, 2.842, 2.449], [1.294, 1.601, 4.87], [0.69, 8.726, 5.432]], "O": [[3.137, 0.07, 0.881], [0.523, 3.4, 7.511], [8.17, 9.608, 9.276], [9.232, 7.976, 1.361], [9.348, 0.381, 3.863], [3.094, 6.391, 3.706], [0.54, 6.66, 3.394], [6.507, 5.145, 5.045], [8.897, 6.399, 5.716], [1.52, 4.248, 4.055], [4.223, 10.027, 5.424], [8.474, 3.725, 5.962], [4.713, 4.464, 3.135], [9.432, 5.187, 9.228], [6.804, 5.714, 10.008], [4.515, 0.999, 3.06], [5.153, 6.706, 1.883], [6.132, 8.338, 0.063], [8.426, 5.617, 2.474], [3.973, 4.994, 6.614], [9.832, 1.078, 7.456], [2.94, 5.43, 1.275], [7.718, 10.01, 1.913], [4.273, 6.668, 9.476], [7.339, 5.563, 7.547], [7.222, 1.424, 7.168], [2.465, 0.062, 7.17], [0.971, 3.15, 9.97], [6.076, 1.061, 9.516], [5.244, 3.104, 7.954], [6.989, 3.236, 3.264], [2.95, 2.61, 7.027], [1.629, 5.991, 5.887], [1.97, 7.76, 0.542]], "Si": [[6.889, 10.004, 6.359], [0.871, 0.011, 4.278], [7.824, 4.928, 8.971], [9.296, 9.551, 7.874], [1.652, 5.85, 4.265], [5.635, 6.801, 0.325], [7.822, 5.203, 6.034], [2.73, 6.404, 9.997], [6.336, 9.55, 9.088], [3.979, 5.74, 2.509], [9.083, 8.008, 5.46], [5.842, 3.913, 4.167], [8.898, 9.514, 0.875], [5.109, 1.08, 4.569], [3.972, 9.264, 6.841], [0.749, 2.128, 1.193], [0.775, 4.345, 8.841], [6.493, 2.261, 8.473], [3.065, 0.773, 2.384], [2.778, 6.032, 7.063], [9.107, 7.044, 2.751], [1.733, 9.259, 1.181], [1.552, 8.621, 6.976], [1.182, 2.743, 3.562], [4.274, 3.368, 6.657], [7.908, 9.748, 3.546]]}}, "structure_relaxed_by_dft": {"cubic_cell_side_angstrom": 10.033, "positions_angstrom": {"Al": [[8.447, 3.911, 2.691], [1.502, 1.773, 6.73], [8.878, 2.671, 7.335]], "N": [[7.809, 3.224, 8.859], [2.177, 2.195, 2.219], [2.046, 5.538, 8.632], [3.099, 7.771, 7.008], [0.367, 0.349, 0.78], [8.317, 8.098, 3.892], [5.075, 2.74, 5.191], [6.664, 0.298, 4.663], [8.231, 9.028, 6.608], [1.912, 9.578, 2.94], [5.619, 9.415, 7.482], [0.441, 8.451, 8.192], [9.851, 2.854, 2.461], [1.317, 1.583, 4.861], [0.664, 8.746, 5.454]], "O": [[3.129, 0.066, 0.879], [0.53, 3.397, 7.493], [8.174, 9.585, 9.285], [9.266, 7.975, 1.383], [9.347, 0.394, 3.851], [3.096, 6.393, 3.697], [0.53, 6.646, 3.424], [6.522, 5.158, 5.015], [8.889, 6.398, 5.749], [1.545, 4.241, 4.064], [4.209, 0.03, 5.439], [8.447, 3.731, 5.988], [4.709, 4.456, 3.132], [9.422, 5.204, 9.174], [6.802, 5.721, 10.012], [4.515, 0.987, 3.061], [5.149, 6.691, 1.871], [6.105, 8.343, 0.058], [8.419, 5.615, 2.467], [3.979, 4.995, 6.613], [9.824, 1.068, 7.479], [2.943, 5.415, 1.269], [7.728, 9.999, 1.916], [4.262, 6.677, 9.467], [7.287, 5.567, 7.544], [7.231, 1.431, 7.163], [2.447, 0.048, 7.176], [0.938, 3.167, 9.973], [6.068, 1.063, 9.507], [5.266, 3.12, 7.932], [6.992, 3.229, 3.253], [2.973, 2.588, 7.012], [1.634, 5.985, 5.887], [1.988, 7.752, 0.555]], "Si": [[6.889, 10.013, 6.352], [0.863, 0.004, 4.271], [7.81, 4.941, 8.953], [9.309, 9.537, 7.877], [1.667, 5.84, 4.264], [5.621, 6.798, 0.317], [7.802, 5.206, 6.045], [2.726, 6.388, 9.998], [6.343, 9.554, 9.09], [3.975, 5.735, 2.506], [9.07, 7.998, 5.466], [5.851, 3.923, 4.155], [8.923, 9.511, 0.894], [5.097, 1.092, 4.564], [3.961, 9.278, 6.847], [0.762, 2.147, 1.203], [0.759, 4.34, 8.824], [6.495, 2.268, 8.466], [3.069, 0.771, 2.375], [2.784, 6.029, 7.057], [9.109, 7.036, 2.767], [1.743, 9.24, 1.201], [1.537, 8.627, 6.98], [1.205, 2.741, 3.565], [4.28, 3.37, 6.651], [7.917, 9.751, 3.55]]}}, "run_times": ["a learned potential's quench at 7 K/ps in LAMMPS, 4 melts to a run, 4 runs (398 to 401 atoms): 5,155 to 5,351 s each on 4 vCPUs (AMD EPYC).", "a learned potential's quench of 6 small cells in LAMMPS (81 atoms): 333 s on 4 vCPUs (AMD EPYC).", "r²SCAN relaxation, 6 runs (78 to 83 atoms): 16 to 47 s each on 16 vCPUs (AMD EPYC, Intel Xeon).", "r²SCAN single point, 6 runs (78 to 83 atoms): 5 to 10 s each on 16 vCPUs (AMD EPYC, Intel Xeon).", "HSE06 single point, 6 runs (78 to 83 atoms): 10 to 13 s each on 16 vCPUs (AMD EPYC)."]}